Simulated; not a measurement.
{"material": "Pnma Sr₂Sn(101) on Fdd2 PtF₄(110)", "family": "junctions of semiconductors and insulators", "design": {"substrate": "PtF4", "film": "Sr2Sn", "fit": 1}, "method": "Our DFT code. r²SCAN+rVV10 with PAW at 480 eV and a dipole correction, on two stoichiometric slabs that meet at one interface, in vacuum. A metal's slab is about 12 Å thick, and another's about 18 to 22 Å, or less in the densest crystals. The learned potential PET-MAD, with D3, thins the strained film, relaxes each slab's far face, and searches the placings of a few stored endings. It moves a magnetic metal, and some other magnets, only as a whole, and those thin as a usual metal does. For up to three pairs of endings, DFT then relaxes up to 6 Å on each side of the interface, with the rest of the film rigid, and the same atoms of each slab alone. The values are those of the pair with the highest work of separation less the cost of its two cuts, which is the potential's less what the bare slabs gain in DFT. Band edges are the unstrained bulk crystals' in HSE06, plus spin–orbit shifts from r²SCAN in VASP where an element is as heavy as Cu (in a magnet, only with Se, Br, Te or I). They are lined up by the atoms' potentials in each slab's middle, and followed to the interface along any field there. Where a metal's carriers enter r²SCAN's own bands, they are read just behind the relaxed atoms. The crystals were relaxed once beforehand in VASP's r²SCAN+rVV10, and PET-MAD ranked their faces.", "check_against_measurements": {"summary": "The valence offsets were compared with published measurements on 103 pairs, whatever face was measured, and the conduction offsets on 40, many of them derived from measured gaps. They were 0.91 and 0.93 eV off (root mean square). Half of the valence offsets were within 0.38 eV, but 19 missed by over 1 eV, and the worst by 3.9 eV. Sorted afterwards, those with a face that is said to be made neutral by a partly filled plane, or with a warning of a field, did no better than predicting no change, and those with a gap of over 6 eV were about 1.2 eV off. The work and the dipole are unchecked. About a fifth of the library was added after this comparison: most of its magnets, ordered alloys and semimetals, every crystal of over 24 atoms, and those with Pr, Nd or a noble gas.", "properties": {"valence offset": {"bar": "missed, with a mean error in a change of 0.92 eV, against a bar of 0.35 and 1.76 for predicting no change", "least_change_taken_as_resolved": "0.95 eV"}, "conduction offset": {"bar": "missed, with a mean error in a change of 0.70 eV, against a bar of 0.35 and 1.42 for predicting no change", "least_change_taken_as_resolved": "0.95 eV"}}}, "no_result": "In the learned potential PET-MAD the two crystals' atoms mix at once, so the search found no abrupt interface.", "run_times": ["HSE06 band edges of a bulk crystal in our DFT code, 2 runs (10 to 12 atoms): 15 to 19 s each on 16 vCPUs (AMD EPYC, Intel Xeon).", "r²SCAN+rVV10 potentials and edges of a bulk crystal in our DFT code, 2 runs (10 to 12 atoms): 5 to 12 s each on 16 vCPUs (AMD EPYC)."]}